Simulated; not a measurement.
{"material": "P2₁2₁2 Pd₇Se₄(100) on I-42m Cu₂CdSnS₄(103)", "family": "metals on semiconductors and insulators", "design": {"substrate": "Cu2CdSnS4", "film": "Pd7Se4", "fit": 1}, "method": "One abrupt interface between two stoichiometric slabs in vacuum, at 0 K, with the film strained to the substrate. Indices are on the axes of each space group's standard setting. Each crystal was relaxed beforehand in r²SCAN+rVV10 in VASP. The learned potential PET-MAD ranked its faces and endings, and with D3 chose the arrangement, and but for magnetic metals and some other magnets set the film's thinning and inner displacements and each slab's far face, which DFT holds as they are. r²SCAN+rVV10 in our DFT code (PAW, 480 eV, dipole correction) relaxed up to 6 Å on each side of the interface, and the same atoms of each slab alone, for up to three pairs of endings. The values are those of the pair with the highest work of separation less the cost of its two cuts, which is the potential's less what the bare slabs gain in DFT. That pair's bare film is then compared, by its shape, with a table, made once beforehand, of the substrates that this library's calculations relaxed for the same cut of its face. Here the most like of them lies clearly above the lowest in a cell that tiles this one, of those with no more paired anions. So the film is also started from that lowest slab, strained to fit, and relaxed and run in the same way as the search's. It ends 0.07 J/m² lower, so the work of separation, the film's bare levels and the dipole are that film's. Band edges are those of the unstrained bulk crystals in HSE06, plus any spin–orbit shift, lined up by the atoms' potentials in each slab's middle, and followed to the interface along any field there. The spin–orbit shifts of Cu₂CdSnS₄ are from r²SCAN in VASP.", "check_against_measurements": {"summary": "The barriers were compared with published measurements on 249 pairs, whatever face was measured and with a pair's two barriers related by its measured gap, and were 0.45 eV off for electrons and 0.53 for holes (root mean square), with the largest misses on wide gaps. Their differences between two substrates under one metal beat predicting none, though for electrons only narrowly without the gaps of over 5 eV, but those between two metals on one substrate didn't: they were 0.44 eV off against 0.38, though 70% of those measured at 0.2 eV or more had the right sign. The works were compared with those of 62 pairs, mostly from liquid drops on ceramics or glass and then raised by 28% (the median by which the solid metals' calculated surface energies exceed their liquids' measured surface tensions), and were 0.76 J/m² too high on average, most of all on nitrides, SiC and diamond, and their differences were worse than predicting none (1.04 against 0.54 J/m²). The dipole is unchecked. Where two metals' barriers were calculated to differ by 0.65 eV or more, the measured difference was typically a third of that, so a ranking of metals is the calculation's, and may not hold in real contacts. The 25 electron barriers that were calculated at 0.6 eV or less, with 1.5 eV or more for holes, were 0.5 eV too low on average. About a fifth of the library was added after this comparison: most of its magnets, ordered alloys and semimetals, every crystal of over 24 atoms, and those with Pr, Nd or a noble gas. Eleven electron barriers with those metals, seven of them Cr's, were then 0.77 eV off, or 0.43 without Cr on BN, which was 2.2 eV too low. Three more were stopped unfinished.", "properties": {"electron barrier": {"bar": "missed, with an error in a change of substrate of 0.63 eV, against a bar of 0.40 and 1.31 for predicting no change", "least_change_taken_as_resolved": "0.65 eV"}, "hole barrier": {"bar": "missed, with an error in a change of substrate of 0.80 eV, against a bar of 0.40 and 1.71 for predicting no change", "least_change_taken_as_resolved": "0.8 eV"}}, "failed": {"a barrier's change between two metals on one substrate": "an error of 0.44 eV, against a bar of 0.40 and 0.38 for predicting no change", "work of separation": "an error in a change of 1.04 J/m², against a bar of 0.45 and 0.54 for predicting no change"}}, "known_limit": "Against measurements of liquid metals on crystals with a gap, this method's works of separation did worse than predicting no change. They are those of ideal, clean faces, and can be many times the measured ones, above all on diamond, SiC and nitrides. Our DFT code often warns that a k-mesh, which is shifted off Γ, lacks the crystal's symmetry. For 107 bulk crystals with that warning, the HSE06 gaps were within 0.1 eV of VASP's. Its effect on the slabs is untested.", "warnings": ["Nothing tests how far the two crystals would react in time, or whether this interface could be grown. Other faces, endings or oxygen contents can give very different values."], "caution": "Some of these results are doubtful; see the notes after them.", "substrate": {"formula": "Cu2CdSnS4", "space_group": "I-42m", "lattice_lengths_A": [5.559, 5.559, 10.857], "face": "(103)", "cells_in_the_ending": 1, "outer_planes_before_relaxing": "S, Sn at 0.5 Å, CuS at 1.2 Å, S at 1.6 Å", "on_the_relaxed_bare_face": "each element's outermost atom lies at a depth of 0.0 Å for S, 1.1 Å for Sn, 1.8 Å for Cu and 1.9 Å for Cd", "hse06_gap_eV": 1.07, "r2scan_rvv10_gap_without_spin_orbit_coupling_eV": 0.29, "spin_orbit_coupling_included": true, "bare_ionisation_energy_eV": 5.87, "bare_electron_affinity_eV": 4.8}, "film": {"formula": "Pd7Se4", "space_group": "P2_12_12", "lattice_lengths_A": [6.988, 10.298, 5.315], "face": "(100)", "cells_in_the_ending": 1, "outer_planes_before_relaxing": "Pd, PdSe at 0.9 Å, Pd₂ at 1.4 Å, PdSe₂ at 2.2 Å", "on_the_relaxed_bare_face": "each element's outermost atom lies at a depth of 0.0 Å for Se and 0.6 Å for Pd", "note": "The lattice lengths are the unstrained crystal's, and the bare levels the strained film's.", "bare_work_function_eV": 5.19}, "fit": "2 cells of Pd₇Se₄(100) on 2 of Cu₂CdSnS₄(103), in 110.6 Å² and 216 atoms; the film is strained by +4.6% and −3.4% in the plane and −1.7% along its normal", "values": {"electron_barrier_eV": 0.42, "hole_barrier_eV": 0.65, "work_of_separation_J_per_m2": 1.36, "shortest_distance_across_A": 2.36, "interface_dipole_eV": -0.03}, "standard_errors": {}, "definitions": {"electron_barrier_eV": "The substrate's conduction edge less the Fermi level.", "hole_barrier_eV": "The Fermi level less the substrate's valence edge.", "work_of_separation_J_per_m2": "The energy to part the interface into two relaxed slabs, with the film still strained.", "shortest_distance_across_A": "The shortest distance between an atom of the substrate and one of the film.", "interface_dipole_eV": "How far joining raises the film's levels against the substrate's, from where a common vacuum level puts them."}, "search": ["the learned potential PET-MAD, with D3's dispersion, relaxed 120 placings of 6 pairs of endings, and has a work of separation of 1.46 J/m² for this one, against its own bare slabs", "Cu₂CdSnS₄ ends, before relaxing and in one cell of its face, in S, Sn at 0.5 Å, CuS at 1.2 Å, S at 1.6 Å", "Pd₇Se₄ ends, before relaxing and in one cell of its face, in Pd, PdSe at 0.9 Å, Pd₂ at 1.4 Å, PdSe₂ at 2.2 Å", "Pd₇Se₄ is chiral, and the search may have laid it in either hand"], "other_endings": ["with Cu₂CdSnS₄ ending in CuS, Cd at 0.8 Å, CuS at 1.4 Å, S at 1.7 Å, the search's own cells rank 0.12 J/m² behind in the same DFT, and that pair was taken no further", "with Pd₇Se₄ ending in PdSe, Pd₂ at 0.6 Å, PdSe₂ at 1.3 Å, Pd₂ at 2.1 Å, the search's own cells rank 0.21 J/m² behind in the same DFT, and that pair was taken no further"], "bonding": "shortest distance across 2.36 Å (Pd–S, the film's atom first); contacts within 1.17 times their covalent radii and 0.7 Å of both atoms' shortest: Pd–S 8.1 per nm² at 2.36–2.67 Å, Pd–Sn 2.7 per nm² at 2.57–2.67 Å, Se–Cu 0.9 per nm² at 2.79 Å, Pd–Cu 2.7 per nm² at 2.86–3.06 Å, Pd–Cd 0.9 per nm² at 3.21 Å", "structure": {"cell_A": [[5.559, 0.0, 0.0], [0.0, 19.899, 0.0], [0.0, 0.0, 50.4]], "symbols": "Cu S Cd S Cu S Sn S Cu S Cd S Cu S Sn S Cu S Cd S Cu S Sn S Cu S Cd S Cu S Sn S Cu S Cd S Cu S Sn S Cu S Cd S Cu S Sn S Cu S Cd S Cu S Sn S Cu S Cd S Cu S Sn S Cu S Cd S Cu S Sn S Cu S Cd S Cu S Sn S Cu S Cd S Cu S Sn S Cu S Cd S Cu S Sn S Cu S Cd S Cu S Sn S Cu S Cd S Cu S Sn S Cu S Cd S Cu S Sn S Cu S Cd S Cu S Sn S Se Pd Pd Pd Se Se Pd Pd Se Pd Pd Se Pd Pd Pd Se Se Pd Pd Se Pd Pd Se Pd Pd Pd Se Se Pd Pd Se Pd Pd Se Pd Pd Pd Se Se Pd Pd Se Pd Pd Se Pd Pd Pd Se Se Pd Pd Se Pd Pd Se Pd Pd Pd Se Se Pd Pd Se Pd Pd Se Pd Pd Pd Se Se Pd Pd Se Pd Pd Se Pd Pd Pd Se Se Pd Pd Se Pd Pd", "substrate_atoms": 128, "positions_from_the_learned_potential_A": [[5.52, 5.87, 7.2], [1.44, 4.51, 6.5], [0.38, 2.36, 7.47], [1.76, 0.43, 7.07], [3.12, 9.23, 8.2], [3.92, 7.0, 8.03], [2.78, 4.88, 8.5], [4.05, 2.87, 9.05], [2.57, 1.01, 9.1], [1.38, 9.27, 9.56], [0.02, 7.17, 10.01], [1.42, 5.13, 10.52], [5.53, 3.35, 10.75], [1.35, 1.52, 11.0], [2.78, 9.52, 11.53], [4.12, 7.56, 12.07], [2.78, 5.71, 12.29], [4.22, 3.93, 12.56], [2.78, 1.9, 13.05], [1.44, 9.81, 13.54], [5.56, 8.04, 13.8], [1.34, 6.18, 14.02], [5.56, 4.23, 14.56], [1.34, 2.27, 15.1], [5.56, 0.42, 15.32], [4.22, 8.59, 15.59], [2.78, 6.56, 16.08], [4.22, 4.52, 16.57], [2.78, 2.74, 16.84], [4.12, 0.89, 17.05], [5.56, 8.88, 17.6], [1.34, 6.93, 18.14], [5.56, 5.07, 18.35], [1.44, 3.3, 18.62], [5.56, 1.26, 19.11], [4.22, 9.18, 19.6], [2.78, 7.4, 19.87], [4.12, 5.55, 20.09], [2.78, 3.59, 20.63], [4.12, 1.64, 21.17], [5.56, 9.73, 21.39], [1.44, 7.96, 21.66], [5.56, 5.92, 22.14], [1.44, 3.89, 22.63], [5.56, 2.11, 22.9], [1.34, 0.26, 23.12], [2.78, 8.25, 23.66], [4.12, 6.3, 24.2], [2.78, 4.44, 24.42], [4.19, 2.64, 24.68], [2.71, 0.63, 25.25], [1.4, 8.63, 25.63], [0.03, 6.82, 25.91], [1.34, 4.97, 26.07], [0.01, 3.03, 26.64], [1.23, 1.01, 27.31], [2.75, 9.22, 27.37], [4.22, 7.49, 27.57], [2.7, 5.62, 28.15], [3.99, 3.41, 28.45], [2.92, 1.45, 28.74], [1.57, 9.48, 29.28], [5.18, 8.02, 29.83], [0.83, 5.8, 29.84], [2.74, 15.82, 7.2], [4.22, 14.46, 6.5], [3.16, 12.31, 7.47], [4.54, 10.38, 7.07], [0.34, 19.18, 8.2], [1.14, 16.95, 8.03], [5.56, 14.83, 8.5], [1.27, 12.82, 9.05], [5.35, 10.96, 9.1], [4.16, 19.22, 9.56], [2.79, 17.12, 10.01], [4.2, 15.08, 10.52], [2.75, 13.3, 10.75], [4.13, 11.47, 11.0], [5.56, 19.47, 11.53], [1.34, 17.51, 12.07], [5.56, 15.66, 12.29], [1.44, 13.88, 12.56], [5.56, 11.85, 13.05], [4.22, 19.76, 13.54], [2.78, 17.99, 13.8], [4.12, 16.13, 14.02], [2.78, 14.18, 14.56], [4.12, 12.22, 15.1], [2.78, 10.37, 15.32], [1.44, 18.54, 15.59], [5.56, 16.5, 16.08], [1.44, 14.47, 16.57], [5.56, 12.69, 16.84], [1.34, 10.84, 17.05], [2.78, 18.83, 17.6], [4.12, 16.88, 18.14], [2.78, 15.02, 18.35], [4.22, 13.25, 18.62], [2.78, 11.21, 19.11], [1.44, 19.13, 19.6], [5.56, 17.35, 19.87], [1.34, 15.5, 20.09], [5.56, 13.54, 20.63], [1.34, 11.59, 21.17], [2.78, 19.68, 21.39], [4.22, 17.91, 21.66], [2.78, 15.87, 22.14], [4.22, 13.84, 22.63], [2.78, 12.06, 22.9], [4.12, 10.21, 23.12], [5.56, 18.2, 23.66], [1.34, 16.25, 24.2], [5.56, 14.39, 24.42], [1.44, 12.6, 24.7], [5.47, 10.66, 25.24], [4.24, 18.56, 25.69], [2.83, 16.79, 25.86], [4.04, 14.87, 26.04], [2.73, 12.93, 26.78], [4.18, 11.04, 27.39], [5.44, 19.04, 27.69], [1.47, 17.37, 27.58], [5.52, 15.39, 27.97], [1.32, 13.37, 28.72], [0.31, 11.35, 29.03], [4.01, 19.49, 29.43], [2.42, 17.51, 29.86], [4.41, 15.96, 30.19], [5.08, 7.4, 43.9], [3.3, 5.87, 43.31], [1.45, 1.79, 42.94], [4.97, 9.54, 42.75], [2.43, 9.54, 42.94], [1.4, 4.31, 43.05], [1.31, 7.39, 42.26], [3.37, 3.36, 41.93], [5.07, 1.75, 41.47], [5.26, 5.34, 41.55], [3.22, 0.31, 40.67], [3.2, 6.66, 40.72], [5.04, 8.15, 40.27], [1.45, 2.29, 39.97], [3.27, 4.55, 39.41], [0.53, 4.52, 39.4], [1.35, 9.41, 39.37], [1.45, 6.77, 38.85], [5.1, 0.85, 38.55], [3.19, 2.33, 38.21], [3.36, 8.66, 38.13], [5.05, 3.69, 37.28], [5.21, 7.31, 37.2], [3.31, 5.82, 36.86], [1.39, 1.79, 36.57], [5.19, 9.49, 35.96], [2.39, 9.5, 35.99], [1.43, 4.53, 36.0], [1.4, 7.28, 35.41], [3.29, 3.19, 35.15], [5.18, 1.74, 34.79], [5.04, 5.41, 34.74], [3.32, 0.43, 33.79], [3.17, 6.76, 33.78], [5.06, 8.18, 33.26], [1.33, 2.22, 33.07], [3.21, 4.46, 32.73], [0.45, 4.52, 32.66], [1.35, 9.6, 32.6], [1.68, 6.63, 31.87], [4.92, 0.82, 31.56], [3.14, 2.44, 31.31], [3.14, 8.87, 31.14], [4.96, 4.01, 30.51], [5.08, 17.35, 43.9], [3.3, 15.82, 43.31], [1.45, 11.74, 42.94], [4.97, 19.49, 42.75], [2.43, 19.49, 42.94], [1.4, 14.25, 43.05], [1.31, 17.34, 42.26], [3.37, 13.31, 41.93], [5.07, 11.7, 41.47], [5.26, 15.29, 41.55], [3.22, 10.26, 40.67], [3.2, 16.61, 40.72], [5.04, 18.1, 40.27], [1.45, 12.24, 39.97], [3.27, 14.5, 39.41], [0.53, 14.47, 39.4], [1.35, 19.36, 39.37], [1.45, 16.72, 38.85], [5.1, 10.8, 38.55], [3.19, 12.28, 38.21], [3.36, 18.61, 38.13], [5.05, 13.63, 37.28], [5.21, 17.25, 37.2], [3.31, 15.77, 36.86], [1.39, 11.74, 36.57], [5.15, 19.49, 36.02], [2.41, 19.49, 35.96], [1.51, 14.35, 36.05], [1.42, 17.25, 35.44], [3.38, 13.1, 35.1], [5.26, 11.67, 34.73], [5.23, 15.21, 34.73], [3.37, 10.31, 33.86], [3.39, 16.66, 34.05], [5.09, 18.27, 33.54], [1.5, 12.18, 33.04], [3.32, 14.47, 32.64], [0.81, 14.54, 32.62], [1.35, 19.47, 32.45], [1.63, 16.9, 32.36], [5.0, 10.91, 31.64], [3.19, 12.38, 31.22], [5.47, 18.03, 30.72], [5.2, 13.66, 30.64]], "relaxed_positions_A": [[5.52, 5.87, 7.2], [1.44, 4.51, 6.5], [0.38, 2.36, 7.47], [1.76, 0.43, 7.07], [3.12, 9.23, 8.2], [3.92, 7.0, 8.03], [2.78, 4.88, 8.5], [4.05, 2.87, 9.05], [2.57, 1.01, 9.1], [1.38, 9.27, 9.56], [0.02, 7.17, 10.01], [1.42, 5.13, 10.52], [5.53, 3.35, 10.75], [1.35, 1.52, 11.0], [2.78, 9.52, 11.53], [4.12, 7.56, 12.07], [2.78, 5.71, 12.29], [4.22, 3.93, 12.56], [2.78, 1.9, 13.05], [1.44, 9.81, 13.54], [5.56, 8.04, 13.8], [1.34, 6.18, 14.02], [5.56, 4.23, 14.56], [1.34, 2.27, 15.1], [5.56, 0.42, 15.32], [4.22, 8.59, 15.59], [2.78, 6.56, 16.08], [4.22, 4.52, 16.57], [2.78, 2.74, 16.84], [4.12, 0.89, 17.05], [5.56, 8.88, 17.6], [1.34, 6.93, 18.14], [5.56, 5.07, 18.35], [1.44, 3.3, 18.62], [5.56, 1.26, 19.11], [4.22, 9.18, 19.6], [2.78, 7.4, 19.87], [4.12, 5.55, 20.09], [2.78, 3.59, 20.63], [4.12, 1.64, 21.17], [5.56, 9.73, 21.39], [1.44, 7.96, 21.66], [5.56, 5.92, 22.14], [1.44, 3.89, 22.63], [5.56, 2.11, 22.9], [1.34, 0.26, 23.12], [2.78, 8.25, 23.66], [4.12, 6.3, 24.2], [2.78, 4.44, 24.42], [4.19, 2.64, 24.68], [2.71, 0.62, 25.24], [1.39, 8.63, 25.62], [0.03, 6.81, 25.9], [1.33, 4.95, 26.08], [0.01, 3.01, 26.65], [1.23, 0.99, 27.31], [2.73, 9.18, 27.37], [4.23, 7.47, 27.57], [2.72, 5.6, 28.14], [4.0, 3.38, 28.48], [2.87, 1.44, 28.76], [1.57, 9.41, 29.3], [5.16, 7.96, 29.85], [0.85, 5.76, 29.83], [2.74, 15.82, 7.2], [4.22, 14.46, 6.5], [3.16, 12.31, 7.47], [4.54, 10.38, 7.07], [0.34, 19.18, 8.2], [1.14, 16.95, 8.03], [5.56, 14.83, 8.5], [1.27, 12.82, 9.05], [5.35, 10.96, 9.1], [4.16, 19.22, 9.56], [2.79, 17.12, 10.01], [4.2, 15.08, 10.52], [2.75, 13.3, 10.75], [4.13, 11.47, 11.0], [5.56, 19.47, 11.53], [1.34, 17.51, 12.07], [5.56, 15.66, 12.29], [1.44, 13.88, 12.56], [5.56, 11.85, 13.05], [4.22, 19.76, 13.54], [2.78, 17.99, 13.8], [4.12, 16.13, 14.02], [2.78, 14.18, 14.56], [4.12, 12.22, 15.1], [2.78, 10.37, 15.32], [1.44, 18.54, 15.59], [5.56, 16.5, 16.08], [1.44, 14.47, 16.57], [5.56, 12.69, 16.84], [1.34, 10.84, 17.05], [2.78, 18.83, 17.6], [4.12, 16.88, 18.14], [2.78, 15.02, 18.35], [4.22, 13.25, 18.62], [2.78, 11.21, 19.11], [1.44, 19.13, 19.6], [5.56, 17.35, 19.87], [1.34, 15.5, 20.09], [5.56, 13.54, 20.63], [1.34, 11.59, 21.17], [2.78, 19.68, 21.39], [4.22, 17.91, 21.66], [2.78, 15.87, 22.14], [4.22, 13.84, 22.63], [2.78, 12.06, 22.9], [4.12, 10.21, 23.12], [5.56, 18.2, 23.66], [1.34, 16.25, 24.2], [5.56, 14.39, 24.42], [1.45, 12.6, 24.72], [5.46, 10.66, 25.23], [4.26, 18.56, 25.7], [2.83, 16.79, 25.85], [4.03, 14.86, 26.05], [2.74, 12.91, 26.79], [4.17, 11.01, 27.41], [5.46, 18.99, 27.75], [1.48, 17.31, 27.58], [5.49, 15.37, 27.98], [1.31, 13.35, 28.72], [0.34, 11.3, 29.02], [3.98, 19.49, 29.4], [2.43, 17.51, 29.85], [4.46, 16.01, 30.22], [5.09, 7.42, 43.92], [3.32, 5.89, 43.33], [1.46, 1.81, 42.97], [4.99, 9.56, 42.78], [2.44, 9.56, 42.96], [1.41, 4.33, 43.08], [1.32, 7.41, 42.29], [3.38, 3.38, 41.96], [5.08, 1.77, 41.5], [5.27, 5.36, 41.58], [3.24, 0.33, 40.7], [3.21, 6.68, 40.75], [5.05, 8.17, 40.3], [1.46, 2.31, 40.0], [3.28, 4.57, 39.44], [0.55, 4.54, 39.43], [1.37, 9.43, 39.39], [1.47, 6.79, 38.87], [5.11, 0.87, 38.58], [3.21, 2.35, 38.24], [3.38, 8.68, 38.16], [5.06, 3.71, 37.31], [5.23, 7.33, 37.23], [3.32, 5.84, 36.89], [1.41, 1.81, 36.59], [5.19, 9.52, 36.01], [2.39, 9.53, 36.02], [1.43, 4.57, 36.01], [1.4, 7.31, 35.42], [3.28, 3.22, 35.16], [5.2, 1.77, 34.81], [5.04, 5.44, 34.75], [3.37, 0.46, 33.77], [3.19, 6.8, 33.78], [5.07, 8.2, 33.2], [1.38, 2.23, 33.11], [3.25, 4.47, 32.73], [0.48, 4.51, 32.68], [1.38, 9.64, 32.62], [1.71, 6.6, 31.86], [5.01, 0.82, 31.54], [3.17, 2.42, 31.36], [3.14, 8.86, 31.16], [5.02, 3.96, 30.54], [5.09, 17.37, 43.92], [3.32, 15.84, 43.33], [1.46, 11.76, 42.97], [4.99, 19.51, 42.78], [2.44, 19.51, 42.96], [1.41, 14.27, 43.08], [1.32, 17.36, 42.29], [3.38, 13.33, 41.96], [5.08, 11.72, 41.5], [5.27, 15.31, 41.58], [3.24, 10.28, 40.7], [3.21, 16.63, 40.75], [5.05, 18.12, 40.3], [1.46, 12.26, 40.0], [3.28, 14.52, 39.44], [0.55, 14.49, 39.43], [1.37, 19.38, 39.39], [1.47, 16.74, 38.87], [5.11, 10.82, 38.58], [3.21, 12.3, 38.24], [3.38, 18.63, 38.16], [5.06, 13.65, 37.31], [5.23, 17.27, 37.23], [3.32, 15.79, 36.89], [1.41, 11.76, 36.59], [5.14, 19.51, 36.03], [2.45, 19.52, 35.98], [1.51, 14.4, 36.08], [1.43, 17.26, 35.47], [3.37, 13.14, 35.12], [5.27, 11.7, 34.78], [5.22, 15.25, 34.74], [3.4, 10.32, 33.9], [3.36, 16.67, 34.04], [5.09, 18.25, 33.56], [1.49, 12.19, 33.07], [3.32, 14.45, 32.63], [0.79, 14.55, 32.63], [1.36, 19.44, 32.51], [1.63, 16.91, 32.33], [4.99, 10.9, 31.71], [3.17, 12.37, 31.25], [5.53, 18.12, 30.68], [5.23, 13.58, 30.63]], "largest_force_eV_per_A": 0.037}, "notes_on_the_results": {"warnings": ["The joined cell has rearranged, moving an atom of Pd in Pd₇Se₄ by 2.3 Å, and another search could end elsewhere.", "Alone, the slab of Pd₇Se₄ has rearranged, moving an atom of Pd by 2.3 Å. Its bare levels are that slab's, and the work is measured against it.", "The joined cell is the search's own, and wasn't started again from the lower bare film, so it may not be the lowest. A lower one would have a higher work, and could have another line-up and dipole.", "The comparison with measurements had each search's own bare slabs and joined cell, so it doesn't test a work that is found this way."]}, "run_times": ["structure search with the learned potential PET-MAD and D3 (216 atoms): 1,043 s on 16 vCPUs (AMD EPYC).", "r²SCAN+rVV10 potentials and edges of a bulk crystal in our DFT code (8 atoms): 5 s on 16 vCPUs (AMD EPYC).", "HSE06 band edges of a bulk crystal in our DFT code (8 atoms): 10 s on 16 vCPUs (AMD EPYC).", "r²SCAN+rVV10 relaxation of a slab in our DFT code, 7 runs (88 to 216 atoms): 194 to 3,366 s each on 16 vCPUs (AMD EPYC, Intel Xeon).", "r²SCAN+rVV10 single point of a slab in our DFT code, 3 runs (216 atoms): 337 to 472 s each on 60 vCPUs (AMD EPYC, Intel Xeon).", "r²SCAN+rVV10 single point of a slab in our DFT code, 4 runs (88 to 128 atoms): 147 to 375 s each on 16 vCPUs (Intel Xeon).", "r²SCAN+rVV10 relaxation of the film that starts from the table's slab in our DFT code (88 atoms): 296 s on 16 vCPUs (Intel Xeon).", "r²SCAN+rVV10 single point of the film that starts from the table's slab in our DFT code (88 atoms): 201 s on 16 vCPUs (Intel Xeon).", "HSE06 band edges of Cu₂CdSnS₄, at listed points and over the zone, in our DFT code (8 atoms): 20 s on 16 vCPUs (AMD EPYC)."]}